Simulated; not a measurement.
{"property": "ideal biaxial strength", "host": "ZrN", "host_structure": "rock-salt", "load": "biaxial tension in (1 1 1)", "series": ["Ideal strengths of rock-salt ZrN", "The ideal strength of rock-salt crystals in biaxial tension in (1 1 1)"], "definition": "The crystal is stretched equally along x and y, in (1 1 1), as in a strained film. It is free along the normal, and its atoms relax. The stress is the mean of xx and yy. The x axis is along [1 -1 0]. The ideal strength is the first peak of the true stress against the engineering strain, along a path that keeps the cell's periodicity and the symmetry that the load leaves. It is an upper bound for a crystal with no defects, and real ones usually fail far below it.", "method": "r²SCAN, PBEsol and RPBE each relaxed the crystal and followed its own path, in VASP 6.6.1 (a patched build), in a cell of 2 atoms with 5,832 k-points and Methfessel–Paxton smearing of 0.2 eV. All values are from plane waves to 600 eV and the PAW datasets Zr_sv_GW and N_GW_new. Stresses were corrected for the basis's Pulay stress. An optimiser of ours relaxed whatever the load's symmetry leaves free, until what was left should change the stress by about 1% or 0.02 GPa, though a point, even the peak, can be some 6% high where the crystal is about to give way. The highest point was then nudged, within that symmetry, and relaxed again more tightly. A fall of under 2% or 0.12 GPa isn't counted as a peak. The peak is the highest calculated point, so its strain can be off by half a step, and its stress can be about 2% low. The runs had no spin, and at the highest stress a start from parallel moments found no lower state. r²SCAN's path was tested near its highest stress, and further back if it was unstable there. The test took the phonons by finite displacements (Phonopy), at the 16 wavevectors of a supercell of 32 atoms with 135 k-points, and long waves in every direction from the elastic constants under that stress. It misses instabilities at other wavevectors, and any that has healed by that strain. Wavevectors are in the conventional cell's reciprocal vectors. There is no spin–orbit coupling, zero-point motion or temperature.", "known_errors": "Values of this sort haven't been checked against measurements. In a sample of cases, a finer k-mesh with less smearing moved most peaks by under 1%, but several metals' by up to 7%. Where a curve pauses, the mesh can also decide whether that pause counts as the first peak, and so change the value severalfold. Single points in a second code, our DFT code, on the same structures gave most peak stresses within 2%, and all over 1 GPa within 6%. A metal's first slope is less certain than its peak. ", "peak_stress_GPa": {"r2SCAN": 46.8, "PBEsol": 46.1, "RPBE": 42.2}, "agreement": "The methods span 4.6 GPa, or 10% of their mean size.", "strain_at_the_peak_percent": {"r2SCAN": 17.2, "PBEsol": 17.0, "RPBE": 18.0}, "how_the_path_ends": {"r2SCAN, PBEsol and RPBE": "The stress passes through a smooth peak."}, "earlier_instability": "In r²SCAN the path becomes unstable at about 11.2% strain and 38.8 GPa, which is 83% of its highest stress, by a soft phonon at q = (0, 0.5, -0.5). Beyond that the crystal would leave this path. It may fail there, or turn into a less symmetric form that carries more, which wasn't followed.", "peak_stress_over_modulus_under_this_load_r2SCAN": 0.101, "unstrained_crystal": {"space_group": "Fm-3m (225)", "conventional_cell_to_which_the_indices_refer": {"r2SCAN": {"a_ang": 4.586}, "PBEsol": {"a_ang": 4.553}, "RPBE": {"a_ang": 4.619}}, "modulus_under_this_load_from_the_elastic_constants_r2SCAN_GPa": 462, "the_same_from_a_parabola_through_the_path's_first_three_points_r2SCAN_GPa": 460, "structure_r2SCAN": {"cell_ang": [[-1.621, -0.936, 2.648], [1.621, -0.936, 2.648], [0.0, 1.872, 2.648]], "atoms_ang": ["Zr 0.000 0.000 0.000", "N 0.000 0.000 3.972"]}}, "path_r2SCAN": {"columns": ["strain_percent", "stress_GPa", "energy_meV_per_atom", "volume_change_percent", "strain_along_z_percent", "the_Zr–N_bond_that_stretches_most_ang"], "rows": ["0.0 | 0.0 | 0.0 | 0.0 | 0.0 | 2.293", "0.8 | 3.61 | 2.2 | 0.9 | -0.7 | 2.3", "2.0 | 8.78 | 13.4 | 2.4 | -1.6 | 2.312", "4.0 | 17.0 | 52.5 | 4.9 | -3.0 | 2.332", "6.0 | 24.4 | 115.9 | 7.5 | -4.3 | 2.354", "8.0 | 30.8 | 200.7 | 10.2 | -5.6 | 2.377", "10.0 | 36.2 | 303.9 | 12.8 | -6.8 | 2.401", "12.0 | 40.6 | 422.7 | 15.2 | -8.1 | 2.424", "14.0 | 44.0 | 553.9 | 17.6 | -9.5 | 2.447", "16.0 | 46.3 | 693.9 | 19.2 | -11.4 | 2.468", "17.2 | 46.8 | 782.2 | 19.6 | -13.0 | 2.479", "18.0 | 46.8 | 837.3 | 19.7 | -14.0 | 2.485", "19.0 | 45.3 | 906.8 | 18.4 | -16.4 | 2.488", "20.0 | -1.33 | 931.7 | -5.8 | -34.6 | 2.408"]}, "tests_of_stability_r2SCAN": {"columns": ["strain_percent", "lowest_phonon", "stiffness_of_the_softest_long_wave_GPa"], "rows": ["10.0 | 1.27 THz at q = (0, 0.5, -0.5) | 68.0", "12.0 | 1.04i THz at q = (0, 0.5, -0.5) | 45.9", "14.0 | 1.92i THz at q = (0, 0.5, -0.5) | 25.9", "16.0 | 2.56i THz at q = (1, 0, 0) | 8.1"]}, "path_PBEsol_strain_percent_and_stress_GPa": "0.0 0.01; 0.8 3.59; 2.0 8.72; 4.0 16.9; 6.0 24.4; 8.0 30.7; 10.0 36.1; 12.0 40.4; 14.0 43.8; 16.0 45.8; 17.0 46.1; 18.0 45.9; 18.5 44.8; 19.0 42.6; 20.0 -1.49", "path_RPBE_strain_percent_and_stress_GPa": "0.0 0.0; 0.8 3.29; 2.0 7.99; 4.0 15.4; 6.0 22.1; 8.0 27.8; 10.0 32.6; 12.0 36.5; 14.0 39.6; 16.0 41.6; 18.0 42.2; 19.0 41.7; 20.0 38.0", "at_the_highest_stress_r2SCAN": {"space_group": "R-3m (166)", "stresses_xx_yy_zz_yz_xz_xy_GPa_tension_positive": [46.8, 46.8, -0.01, 0.0, 0.0, 0.0], "bonds_in_the_cell_with_their_lengths_unstrained_and_here_ang": ["6 Zr–N: 2.29 to 2.48"], "structure": {"cell_ang": [[-1.901, -1.097, 2.305], [1.901, -1.097, 2.305], [0.0, 2.195, 2.305]], "atoms_ang": ["Zr 0.000 0.000 0.000", "N 0.000 0.000 3.457"]}}, "run_times": ["r²SCAN relaxation of the crystal, in VASP (2 atoms): 193 s on 16 vCPUs (AMD EPYC).", "r²SCAN relaxations along the path, in VASP (2 atoms): 1,029 s on 16 vCPUs (AMD EPYC).", "r²SCAN single point at the peak, and a trial of moments, in VASP (2 atoms): 94 s on 16 vCPUs (Intel Xeon).", "r²SCAN phonons and stiffness of the unstrained crystal, in VASP (32 atoms): 1,596 s on 32 vCPUs (AMD EPYC).", "r²SCAN phonons and stiffness of the strained crystal, in VASP, 4 runs (32 atoms): 1,532 to 2,847 s each on 32 vCPUs (AMD EPYC).", "PBEsol relaxation of the crystal, in VASP (2 atoms): 30 s on 16 vCPUs (AMD EPYC).", "PBEsol relaxations along the path, in VASP (2 atoms): 634 s on 16 vCPUs (Intel Xeon).", "RPBE relaxation of the crystal, in VASP (2 atoms): 33 s on 16 vCPUs (AMD EPYC).", "RPBE relaxations along the path, in VASP (2 atoms): 420 s on 16 vCPUs (Intel Xeon)."]}